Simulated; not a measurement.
{"property": "cleavage with guests", "host": "RuAl", "host_structure": "B2", "plane": "(1 1 0)", "guest": "Hf on Al sites", "coverage": "1.99 per nm², which is 1 in 4 of the plane's own cells", "series": ["The cleavage of B2 RuAl on (1 1 0), with guests on Al sites, 1 in 4 cells", "The cleavage of B2 RuAl on (1 1 0), with Hf on Al sites"], "definition": "The guests lie in an ordered sheet at the cut. The work of separation is the energy to part the crystal at a cut, per unit area, and so is the sum of the two new faces' energies. The rigid one moves the two sides apart with no atom relaxed, and the traction is its slope with the opening. The relaxed work's change for each guest is the guest's energy on the new face less that in the crystal, which is the segregation energy in Rice and Wang's theory of embrittlement. A negative one weakens the crystal. The number of guests is fixed, as in a fast fracture, and every cell is neutral. The relaxed work takes them from their lowest form in the crystal to their lowest on a face, and the rigid one parts the crystal as it has relaxed around them. The rigid values are those of one cut. The cut one layer further along, or one that leaves the guests on the other half, can be weaker. Other defects of the same atoms in the crystal, such as an interstitial guest beside a vacancy, weren't searched, and may be lower. The z axis is the plane's normal, so a slab's upper face is (1 1 0).", "method": "r²SCAN in VASP 6.6.1 (a patched build), on 56 sites that are 14.8 Å thick, in a cell of 7.30 × 7.30 Å at 71°, with about 12.5 Å of vacuum once they're apart. The learned potential PET-MAD ranked the plane's cuts, of which r²SCAN's lowest was taken, and searched the clean faces for a reconstruction in this cell. It then relaxed the guest from the faces' outermost Al sites, and from each sort of Al site in the crystal, in 22 relaxations. r²SCAN relaxed the lowest forms, and every value and structure here is DFT's. In the crystal the plane's lattice and the cell's lean were held, and its height relaxed on the coarser mesh, so the traction at no opening isn't quite zero. Moments were tried with the guest in the crystal. In the guest's relaxations, the host's own atoms were given moments only on a face whose clean form has some. Proposed forms in which a layer peels off were left out, since in a metastable crystal they begin another phase. So were clean faces on which the search's heat or hard shakes had put an atom on another element's site, or sunk one metal below another, which takes diffusion. The slab's middle, with 8 of its atoms, was held as in the crystal. The rest was relaxed on 12 k-points, and the energy is on 32 k-points, with Methfessel–Paxton smearing of 0.2 eV and, where its faces differ, a dipole correction. A relaxation had that only if the slab has a gap and its two vacuum levels differ by over 1 eV. The closed cell has the same points in the plane, and its cut was opened by lengthening its third vector, with fewer points along that as it opens, which can move the curve's tail by up to 3% of the work. All values are from plane waves to 600 eV and the PAW datasets Ru_sv_GW, Al and Hf_sv_GW. Stresses were corrected for the basis's Pulay stress. Moments, parallel on each face, were tried on any d elements among the atoms that lose bonds. A magnetic state is given if it's over 4 meV lower, so where moments are just setting in, a traction can be too high by a few per cent of the peak. PBEsol, RPBE and r²SCAN+rVV10 repeated the key energies, and the traction at r²SCAN's peak, as single points on its structures, strained to their own lattices, but for r²SCAN+rVV10, which is on r²SCAN's. The other functionals had the starting moments of r²SCAN's magnetic states, and tried no others. Bader's charges are from critic2. Neighbours are listed out to 3.15 Å, or to 1.22 times the nearest one's distance if that is more, and gaps are those on the k-mesh. There is no spin–orbit coupling, zero-point motion or temperature.", "known_errors": "Values of this sort haven't been checked against measurements. In a few tests, a finer k-mesh, a thicker slab or single points in a second code, our DFT code, moved a guest's change in the relaxed work by about 0.01 eV, or under 1% of its cell's work. A harder search of 9 random cases moved none by over 0.01 eV. Those forms are included, but a face, or a guest on a site, may have a lower one too. The changes in the rigid work and the traction depend far more on the guest's form, and on how it lies to the cut: with N in AlN, two equally low forms give the first as 0.0 and −1.0 eV. ", "doubts": ["Some of these results are doubtful; see the notes after them."], "change_in_the_relaxed_work_eV_per_guest": {"r2SCAN": -0.1, "PBEsol": -0.14, "RPBE": -0.1, "r2SCAN+rVV10": -0.06}, "agreement_on_that_change": "The methods agree on the sign. They span 0.08 eV, or 80% of their mean size.", "change_in_the_relaxed_work_percent": {"r2SCAN": -0.6, "PBEsol": -0.9, "RPBE": -0.8, "r2SCAN+rVV10": -0.4}, "change_in_the_rigid_work_eV_per_guest": {"r2SCAN": 0.03, "PBEsol": -0.01, "RPBE": 0.01, "r2SCAN+rVV10": 0.08}, "change_in_the_peak_traction_percent": {"r2SCAN": -1.2, "PBEsol": -0.1, "RPBE": -0.3, "r2SCAN+rVV10": -0.7}, "agreement_on_the_traction's_change": "Every method is within 1.5 percentage points of zero.", "relaxed_work_of_separation_J_per_m2": {"with_guests": {"r2SCAN": 4.84, "PBEsol": 5.02, "RPBE": 4.09, "r2SCAN+rVV10": 5.42}, "clean": {"r2SCAN": 4.87, "PBEsol": 5.06, "RPBE": 4.12, "r2SCAN+rVV10": 5.44}}, "peak_traction_GPa": {"with_guests": {"r2SCAN": 34.9, "PBEsol": 34.9, "RPBE": 30.0, "r2SCAN+rVV10": 36.4}, "clean": {"r2SCAN": 35.3, "PBEsol": 34.9, "RPBE": 30.1, "r2SCAN+rVV10": 36.6}}, "cut": {"bonds_broken_in_the_cell": "16 Ru–Al of 2.58 Å, 8 Ru–Ru of 2.98 Å, 8 Al–Al of 2.98 Å", "outermost_atoms": "4 Ru + 4 Al on both faces", "gap_between_its_atomic_planes_ang": 2.11}, "perfect_crystal_r2SCAN": {"space_group": "Pm-3m (221)", "conventional_cell_to_which_the_indices_refer": {"a_ang": 2.981}, "atoms": [{"element": "Ru", "neighbours_ang": "8 Al at 2.582, 6 Ru at 2.981", "bader_charge_e": -2.05}, {"element": "Al", "neighbours_ang": "8 Ru at 2.582, 6 Al at 2.981", "bader_charge_e": 2.05}]}, "guest_in_the_crystal_r2SCAN": {"distance_from_the_cut's_middle_ang": 1.07, "neighbours_ang": "4 Ru at 2.653, 4 Ru at 2.669, 2 Al at 2.953, 4 Al at 3.003", "bader_charge_e": 1.57, "expansion_along_the_normal_ang": 0.09, "starts_on_the_coarser_mesh": [{"start": "one of the search's", "ended": "as the one given"}], "structure": {"cell_ang": [[5.962, -4.216, 0.0], [5.962, 4.216, 0.0], [0.0, -2.108, 14.843]], "atoms_ang": ["Ru 0.001 2.107 1.068", "Al -1.490 0.006 1.070", "Ru -0.002 4.219 3.192", "Al -1.490 2.110 3.191", "Ru 0.000 6.322 5.309", "Al -1.490 4.216 5.306", "Ru -0.004 8.432 7.409", "Al -1.490 6.323 7.417", "Ru -0.003 10.541 9.531", "Al -1.490 8.429 9.532", "Ru 0.036 12.649 11.593", "Al -1.490 10.533 11.653", "Ru 0.039 14.814 13.782", "Ru 2.945 2.106 1.129", "Al 1.489 -0.001 1.086", "Ru 2.984 4.214 3.191", "Al 1.469 2.109 3.215", "Ru 2.985 6.323 5.313", "Al 1.490 4.215 5.304", "Ru 2.981 8.433 7.414", "Al 1.490 6.324 7.419", "Ru 2.983 10.536 9.531", "Al 1.469 8.431 9.508", "Ru 2.980 12.648 11.655", "Al 1.489 10.541 11.637", "Ru 2.942 14.696 13.784", "Al 1.463 12.647 13.783", "Ru 5.998 2.106 1.129", "Al 4.471 -0.008 1.073", "Ru 5.959 4.214 3.191", "Al 4.471 2.107 3.207", "Ru 5.958 6.323 5.313", "Al 4.471 4.214 5.300", "Ru 5.962 8.433 7.414", "Al 4.471 6.325 7.423", "Ru 5.960 10.536 9.531", "Al 4.471 8.432 9.516", "Ru 5.963 12.648 11.655", "Al 4.471 10.547 11.650", "Ru 6.001 14.696 13.784", "Al 4.471 12.647 13.783", "Ru 8.942 2.107 1.068", "Al 7.454 -0.001 1.086", "Ru 8.945 4.219 3.192", "Al 7.474 2.109 3.215", "Ru 8.942 6.322 5.309", "Al 7.453 4.215 5.304", "Ru 8.947 8.432 7.409", "Al 7.453 6.324 7.419", "Ru 8.946 10.541 9.531", "Al 7.474 8.431 9.508", "Ru 8.907 12.649 11.593", "Al 7.454 10.541 11.637", "Ru 8.904 14.814 13.782", "Al 7.480 12.647 13.783", "Hf -1.490 12.647 13.783"]}}, "guest_on_a_face_r2SCAN": {"face": "upper", "height_over_the_host's_outermost_atom_ang": 0.1, "neighbours_ang": "4 Ru at 2.656, 2 Ru at 2.671, 2 Al at 2.968, 2 Al at 3.048", "bader_charge_e": 1.43, "moment_muB": -0.04, "work_function_eV": {"upper_face": 4.7, "lower_face": 4.8}, "moment_muB_per_cell": 1.91, "starts_on_the_coarser_mesh": [{"start": "one of the search's", "ended": "as the one given"}], "structure": {"cell_ang": [[5.962, -4.216, 0.0], [5.962, 4.216, 0.0], [0.0, 0.0, 25.1]], "atoms_ang": ["Ru 0.002 2.107 6.253", "Al -1.490 -0.001 6.297", "Ru 0.000 4.215 8.375", "Al -1.490 2.107 8.353", "Ru 0.002 6.323 10.458", "Al -1.490 4.215 10.469", "Ru 0.001 8.431 12.574", "Al -1.490 6.323 12.574", "Ru -0.006 10.543 14.689", "Al -1.490 8.431 14.674", "Ru 0.005 12.646 16.795", "Al -1.490 10.533 16.813", "Ru 0.059 14.802 18.908", "Ru 2.980 2.108 6.253", "Al 1.491 -0.001 6.298", "Ru 2.981 4.215 8.374", "Al 1.491 2.107 8.352", "Ru 2.980 6.323 10.458", "Al 1.491 4.215 10.468", "Ru 2.981 8.431 12.574", "Al 1.491 6.323 12.574", "Ru 2.988 10.534 14.689", "Al 1.483 8.431 14.677", "Ru 2.988 12.646 16.772", "Al 1.491 10.539 16.770", "Ru 2.923 14.707 18.908", "Al 1.475 12.646 18.873", "Ru 5.964 2.108 6.253", "Al 4.472 -0.001 6.298", "Ru 5.963 4.215 8.374", "Al 4.472 2.107 8.353", "Ru 5.964 6.323 10.458", "Al 4.472 4.215 10.466", "Ru 5.962 8.431 12.574", "Al 4.472 6.323 12.574", "Ru 5.956 10.534 14.689", "Al 4.472 8.431 14.691", "Ru 5.956 12.646 16.772", "Al 4.472 10.544 16.813", "Ru 6.021 14.707 18.908", "Al 4.472 12.646 18.883", "Ru 8.942 2.107 6.253", "Al 7.453 -0.001 6.298", "Ru 8.944 4.215 8.375", "Al 7.453 2.107 8.352", "Ru 8.942 6.323 10.458", "Al 7.453 4.215 10.468", "Ru 8.943 8.431 12.574", "Al 7.453 6.323 12.574", "Ru 8.949 10.543 14.689", "Al 7.461 8.431 14.677", "Ru 8.938 12.646 16.795", "Al 7.453 10.539 16.770", "Ru 8.885 14.802 18.908", "Al 7.469 12.646 18.873", "Hf -1.490 12.646 19.009"]}}, "clean_slab_r2SCAN": {"work_function_eV": 4.8, "moment_muB_per_cell": 2.61, "largest_move_from_the_crystal's_sites_ang": 0.04}, "rigid_opening_with_guests_r2SCAN": {"columns": ["opening_ang", "energy_J_per_m2", "traction_GPa", "largest_moment_muB"], "rows": ["0 | 0.0 | -0.07 | –", "0.25 | 0.383 | 26.8 | –", "0.45 | 1.007 | 34.1 | 0.22", "0.55 | 1.354 | 34.9 | 0.27", "0.65 | 1.7 | 34.3 | 0.33", "0.9 | 2.502 | 29.5 | 0.38", "1.4 | 3.651 | 17.0 | 0.37", "2.2 | 4.495 | 5.92 | 0.36", "apart | 4.885 | – | 0.36"]}, "rigid_opening_clean_r2SCAN": {"columns": ["opening_ang", "energy_J_per_m2", "traction_GPa", "largest_moment_muB"], "rows": ["0 | 0.0 | 0.04 | –", "0.25 | 0.389 | 27.1 | –", "0.45 | 1.019 | 34.6 | –", "0.53 | 1.299 | 35.3 | –", "0.65 | 1.712 | 34.2 | 0.27", "0.9 | 2.511 | 29.4 | 0.34", "1.4 | 3.653 | 16.9 | 0.35", "2.2 | 4.492 | 5.88 | 0.33", "apart | 4.876 | – | 0.32"]}, "notes_on_the_results": {"doubts": ["From either of two starts, a single point for PBEsol's value kept under half the moments of the state that it repeats, so it may be another magnetic state's.", "From either of two starts, a single point for RPBE's value kept under half the moments of the state that it repeats, so it may be another magnetic state's.", "r²SCAN gave the host's atoms at the faces moments of up to 0.36 μB, though the crystal isn't a magnet. It tends to overstate metals' magnetism."]}, "run_times": ["r²SCAN relaxation of the crystal, in VASP (2 atoms): 242 s on 16 vCPUs (AMD EPYC).", "a search of cuts and their faces on the learned potential PET-MAD (14 atoms): 96 s on 16 vCPUs (AMD EPYC).", "r²SCAN relaxation of a slab, in VASP, 2 runs (14 atoms): 678 to 755 s each on 16 vCPUs (AMD EPYC, Intel Xeon).", "r²SCAN relaxation of a slab, from a shake, in VASP (14 atoms): 1,520 s on 16 vCPUs (AMD EPYC).", "a search of faces in a wider cell on the learned potential PET-MAD (56 atoms): 302 s on 16 vCPUs (AMD EPYC).", "r²SCAN relaxation of a slab, in VASP, 3 runs (56 atoms): 4,438 to 16,151 s each on 32 vCPUs (AMD EPYC, Intel Xeon).", "r²SCAN relaxation of a slab, from a shake, in VASP (56 atoms): 13,866 s on 32 vCPUs (AMD EPYC).", "a search of a guest's sites on the learned potential PET-MAD (56 atoms): 63 s on 16 vCPUs (Intel Xeon).", "r²SCAN single point of the closed cell, in VASP, 3 runs (56 atoms): 1,090 to 2,032 s each on 32 vCPUs (AMD EPYC).", "r²SCAN single point of a slab, in VASP, 6 runs (56 atoms): 4,129 to 11,036 s each on 32 vCPUs (AMD EPYC, Intel Xeon).", "r²SCAN single point of a partly opened cut, in VASP, 14 runs (56 atoms): 2,148 to 15,457 s each on 32 vCPUs (AMD EPYC, Intel Xeon).", "PBEsol relaxation of the crystal, in VASP (2 atoms): 28 s on 16 vCPUs (AMD EPYC).", "PBEsol single point of the closed cell, in VASP, 2 runs (56 atoms): 920 to 1,486 s each on 32 vCPUs (AMD EPYC, Intel Xeon).", "PBEsol single point of a slab, in VASP, 8 runs (56 atoms): 2,849 to 9,880 s each on 32 vCPUs (AMD EPYC, Intel Xeon).", "PBEsol single point of a partly opened cut, in VASP, 3 runs (56 atoms): 1,486 to 5,551 s each on 32 vCPUs (AMD EPYC, Intel Xeon).", "RPBE relaxation of the crystal, in VASP (2 atoms): 31 s on 16 vCPUs (AMD EPYC).", "RPBE single point of the closed cell, in VASP, 2 runs (56 atoms): 760 to 1,779 s each on 32 vCPUs (Intel Xeon).", "RPBE single point of a slab, in VASP, 8 runs (56 atoms): 4,161 to 10,043 s each on 32 vCPUs (AMD EPYC, Intel Xeon).", "RPBE single point of a partly opened cut, in VASP, 3 runs (56 atoms): 1,496 to 5,833 s each on 32 vCPUs (AMD EPYC, Intel Xeon).", "r²SCAN+rVV10 single point of the closed cell, in VASP, 2 runs (56 atoms): 1,811 to 1,974 s each on 32 vCPUs (Intel Xeon).", "r²SCAN+rVV10 single point of a slab, in VASP, 6 runs (56 atoms): 3,779 to 14,930 s each on 32 vCPUs (AMD EPYC, Intel Xeon).", "r²SCAN+rVV10 single point of a partly opened cut, in VASP, 2 runs (56 atoms): 1,692 to 7,911 s each on 32 vCPUs (Intel Xeon).", "r²SCAN relaxation of the crystal with its guest, in VASP (56 atoms): 2,661 s on 32 vCPUs (AMD EPYC).", "r²SCAN trial of moments, in VASP (56 atoms): 2,260 s on 32 vCPUs (Intel Xeon)."]}